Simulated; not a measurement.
{"property": "ideal shear strength", "host": "Ga2O3", "host_structure": "corundum-type", "load": "shear on (0 0 0 1) along [2 -1 -1 0]", "series": ["Ideal strengths of corundum-type Ga2O3", "The ideal strength of corundum-type crystals in shear on (0 0 0 1) along [2 -1 -1 0]"], "definition": "The crystal's (0 0 0 1) planes, whose normal is z, are sheared evenly towards [2 -1 -1 0], which is x, with its atoms and the other five stresses relaxed. The ideal strength is the first peak of the true stress against the engineering strain, along a path that keeps the cell's periodicity and the symmetry that the load leaves. It is an upper bound for a crystal with no defects, and real ones usually fail far below it.", "method": "r²SCAN, PBEsol and RPBE each relaxed the crystal and followed its own path, in VASP 6.6.1 (a patched build), in a cell of 10 atoms with 216 k-points and Gaussian smearing of 0.07 eV. All values are from plane waves to 600 eV and the PAW datasets Ga_h and O_GW_new. Stresses were corrected for the basis's Pulay stress. An optimiser of ours relaxed whatever the load's symmetry leaves free, until what was left should change the stress by about 1% or 0.02 GPa, though a point, even the peak, can be some 6% high where the crystal is about to give way. The highest point was then nudged, within that symmetry, and relaxed again more tightly. A fall of under 2% or 0.03 GPa isn't counted as a peak. The peak is the highest calculated point, so its strain can be off by half a step, and its stress can be about 2% low. HSE06 is a single point at r²SCAN's peak, on 64 k-points. Its stress is the slope of its energy along that path, with r²SCAN's change to the finer mesh added, so it only estimates its own peak. The runs had no spin. r²SCAN's path was tested near its highest stress, and further back if it was unstable there. The test took the phonons by finite displacements (Phonopy), at the 2 wavevectors of a supercell of 20 atoms with 32 k-points, and long waves in every direction from the elastic constants under that stress. It misses instabilities at other wavevectors, and any that has healed by that strain. Wavevectors are in the conventional cell's reciprocal vectors. Gaps are those on the k-mesh. There is no spin–orbit coupling, zero-point motion or temperature.", "known_errors": "On the cases calculated so far, the main method missed its check against published measurements, most of them taken from abstracts or at second hand: a crystal's lowest limit in shear differed from the stress at an indenter's first pop-in by 38% (1.9 GPa) at the median of 22 crystals, and was the higher in 12, and the order was right in 83% of the pairs whose measurements differ by over 30%. In a sample of cases, a finer k-mesh with less smearing moved most peaks by under 1%, but several metals' by up to 7%. Where a curve pauses, the mesh can also decide whether that pause counts as the first peak, and so change the value severalfold. Single points in a second code, our DFT code, on the same structures gave most peak stresses within 2%, and all over 1 GPa within 6%. Where PBEsol's peak was estimated in the same way as HSE06's, as a test, it missed that functional's own by 1% at the median, but by over 10% in a few cases.", "peak_stress_GPa": {"r2SCAN": 9.81, "PBEsol": 9.43, "RPBE": 6.05, "HSE06": 9.11}, "agreement": "The methods span 3.76 GPa, or 44% of their mean size.", "strain_at_the_peak_percent": {"r2SCAN": 15.1, "PBEsol": 15.8, "RPBE": 13.2}, "how_the_path_ends": {"r2SCAN, PBEsol and RPBE": "The stress passes through a smooth peak."}, "earlier_instability": "In r²SCAN no tested phonon or long wave is clearly unstable at a strain of 14.0%, where the stress is 97% of its highest.", "peak_stress_over_modulus_under_this_load_r2SCAN": 0.114, "unstrained_crystal": {"space_group": "R-3c (167)", "conventional_cell_to_which_the_indices_refer": {"r2SCAN": {"a_ang": 4.994, "c_ang": 13.461, "gamma": 120.0}, "PBEsol": {"a_ang": 5.007, "c_ang": 13.461, "gamma": 120.0}, "RPBE": {"a_ang": 5.102, "c_ang": 13.761, "gamma": 120.0}}, "modulus_under_this_load_from_the_elastic_constants_r2SCAN_GPa": 86, "the_same_from_a_parabola_through_the_path's_first_three_points_r2SCAN_GPa": 88, "structure_r2SCAN": {"cell_ang": [[2.497, 1.442, 4.487], [-2.497, 1.442, 4.487], [0.0, -2.884, 4.487]], "atoms_ang": ["Ga 0.000 0.000 4.785", "Ga 0.000 0.000 1.946", "Ga 0.000 0.000 8.676", "Ga 0.000 0.000 11.515", "O -0.982 1.442 7.852", "O -0.758 -1.571 7.852", "O 1.740 0.130 7.852", "O 0.982 -1.442 5.609", "O 0.758 1.571 5.609", "O -1.740 -0.130 5.609"]}}, "path_r2SCAN": {"columns": ["strain_percent", "stress_GPa", "energy_meV_per_atom", "volume_change_percent", "strain_along_z_percent", "the_Ga–O_bond_that_stretches_most_ang", "gap_eV"], "rows": ["0.0 | 0.0 | 0.0 | 0.0 | 0.0 | 2.076 | 3.46", "1.4 | 1.2 | 0.5 | 0.0 | 0.0 | 2.096 | 3.45", "3.5 | 2.92 | 3.2 | 0.1 | 0.1 | 2.129 | 3.43", "7.0 | 5.65 | 12.3 | 0.4 | 0.3 | 2.191 | 3.38", "10.5 | 7.98 | 26.8 | 0.9 | 0.6 | 2.267 | 3.31", "12.2 | 8.91 | 35.5 | 1.3 | 0.9 | 2.308 | 3.26", "14.0 | 9.56 | 45.1 | 1.8 | 1.2 | 2.351 | 3.2", "15.1 | 9.81 | 51.7 | 2.1 | 1.4 | 2.36 | 3.14", "15.8 | 9.74 | 55.3 | 2.3 | 1.5 | 2.353 | 3.11", "16.2 | 9.61 | 57.9 | 2.5 | 1.6 | 2.347 | 3.08", "16.6 | 9.22 | 60.4 | 2.8 | 1.8 | 2.339 | 3.04", "17.5 | 3.16 | 63.4 | 5.3 | 2.8 | 2.159 | 2.8"]}, "tests_of_stability_r2SCAN": {"columns": ["strain_percent", "lowest_phonon", "stiffness_of_the_softest_long_wave_GPa"], "rows": ["14.0 | 2.45 THz at q = (0, 0.5, -0.5) | 27.2"]}, "path_PBEsol_strain_percent_and_stress_GPa": "0.0 0.0; 1.4 1.1; 3.5 2.72; 7.0 5.3; 10.5 7.52; 12.2 8.4; 14.0 9.08; 15.8 9.43; 16.6 9.19; 17.5 4.74", "path_RPBE_strain_percent_and_stress_GPa": "0.0 0.0; 1.4 0.85; 3.5 2.09; 7.0 4.01; 10.5 5.5; 12.2 5.96; 13.2 6.05; 14.0 5.97; 14.4 5.45; 14.9 0.51; 15.8 -0.7; 17.5 -1.63", "at_the_highest_stress_r2SCAN": {"space_group": "P-1 (2)", "stresses_xx_yy_zz_yz_xz_xy_GPa_tension_positive": [0.01, -0.02, 0.01, 0.0, 9.81, 0.0], "bonds_in_the_cell_with_their_lengths_unstrained_and_here_ang": ["2 Ga–O: 2.08 to 2.36", "2 Ga–O: 2.08 to 2.33", "2 Ga–O: 2.08 to 2.22", "4 Ga–O: 1.93 to 1.95", "2 Ga–O: 1.93 to 1.93", "2 Ga–O: 1.93 to 1.91", "2 Ga–O: 1.93 to 1.90", "2 Ga–O: 1.93 to 1.87", "2 Ga–O: 2.08 to 2.01", "2 Ga–O: 2.08 to 2.00", "2 Ga–O: 2.08 to 1.93"], "structure": {"cell_ang": [[3.147, 1.373, 4.548], [-1.892, 1.373, 4.548], [0.783, -2.945, 4.548]], "atoms_ang": ["Ga 0.791 -0.081 4.899", "Ga 0.221 -0.031 1.966", "Ga 1.247 -0.119 8.746", "Ga 1.816 -0.168 11.679", "O 0.165 1.321 7.997", "O 0.451 -1.668 7.918", "O 2.933 0.002 7.952", "O 1.873 -1.520 5.648", "O 1.587 1.469 5.726", "O -0.895 -0.202 5.692"]}}, "gaps_there_on_HSE06's_mesh_eV": {"HSE06": 4.23, "r2SCAN": 3.14}, "run_times": ["r²SCAN relaxation of the crystal, in VASP (10 atoms): 427 s on 32 vCPUs (AMD EPYC).", "r²SCAN relaxations along the path, in VASP, 3 runs (10 atoms): 1,054 to 1,317 s each on 32 vCPUs (AMD EPYC, Intel Xeon).", "HSE06 single point at the peak, in VASP (10 atoms): 2,933 s on 32 vCPUs (Intel Xeon).", "r²SCAN single point at the peak, in VASP (10 atoms): 76 s on 32 vCPUs (Intel Xeon).", "r²SCAN phonons and stiffness of the unstrained crystal, in VASP (20 atoms): 2,253 s on 32 vCPUs (AMD EPYC).", "r²SCAN phonons and stiffness of the strained crystal, in VASP (20 atoms): 4,955 s on 32 vCPUs (AMD EPYC).", "PBEsol relaxation of the crystal, in VASP (10 atoms): 76 s on 32 vCPUs (AMD EPYC).", "PBEsol relaxations along the path, in VASP (10 atoms): 843 s on 32 vCPUs (Intel Xeon).", "RPBE relaxation of the crystal, in VASP (10 atoms): 84 s on 32 vCPUs (AMD EPYC).", "RPBE relaxations along the path, in VASP, 2 runs (10 atoms): 589 to 1,464 s each on 32 vCPUs (AMD EPYC)."]}